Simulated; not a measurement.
{"formula": "La3Ag2Sn4", "space_group": "C2/m", "property": "plasma frequency and Fermi velocity", "method": {"name": "r²SCAN", "program": "The DFT code and BoltzTraP2 26.3.1", "known_error": "In our tests on 28 metals, its plasma frequencies missed the measured ones by 13% in the median and were mostly too high, most of all in the magnets Fe and FeSn, at 1.7 and 2.6 times the measured."}, "notes": ["BoltzTraP2 interpolated the bands from 642 irreducible k-points. The sums over the Fermi surface are at 300 K, without spin–orbit coupling. The plasma frequency is Drude's, unscreened. All electrons are taken to have one mean free path λ, which isn't calculated. Correlations that make electrons heavier are left out."], "structure": {"cell": {"a": 11.904, "b": 4.793, "c": 9.201, "beta": 105.66}, "sites": [["La", "2a", 0, 0, 0], ["La", "4i", 0.339, 0, 0.33], ["Ag", "4i", 0.3837, 0, 0.7116], ["Sn", "4i", 0.0662, 0, 0.3913], ["Sn", "4i", 0.2946, 0, 0.9515]], "relaxed_in": "r²SCAN", "starting_structure": "a guess, made by putting other elements into a structure that a learned potential had relaxed, and scaling its cell"}, "values": {"plasma_frequency_eV": 2.62, "rms_fermi_velocity_1e5_m_per_s": 4.39, "resistivity_times_mean_free_path_1e-16_ohm_m2": 35.1, "lowest_plasma_frequency_eV": 1.83, "highest_plasma_frequency_eV": 3.19, "resistivity_times_mean_free_path_along_best_axis_1e-16_ohm_m2": 27.4, "resistivity_times_mean_free_path_along_worst_axis_1e-16_ohm_m2": 50.9}, "ground_state": {"method": "r²SCAN", "program": "dft", "energy_above_hull_meV_per_atom": 22, "magnetic_order": "none"}, "notes_on_the_results": {"notes": ["The plasma frequency is 3.19 eV along b, 2.67 at 3° from [10−1] and 1.83 at 18° from [101], with a root mean square of 2.62. On their own k-mesh, these sums have 0.38 states per eV and atom at the Fermi level.", "The resistivity times λ is 27.4 × 10⁻¹⁶ Ω m² along b, 34.1 at 3° from [10−1] and 50.9 at 18° from [101], with a harmonic mean of 35.1."]}, "run_times": {"this_property": ["r²SCAN single point with band energies, 5 runs (9 atoms, 192 k-points): from 9 s (bands at 224 k-points) to 30 s (bands at 642 k-points) on 16 vCPUs, summing to 83 s.", "BoltzTraP2, band interpolation and Boltzmann transport, 3 runs (9 atoms): from 3 s (5 bands, 86 irreducible k-points) to 4 s (6 bands, 642 irreducible k-points) on 4 vCPUs (Intel Xeon), summing to 10 s.", "Together these used 23 vCPU-minutes."]}}